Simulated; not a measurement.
{"series": "Thermal ALD from Ru(cymene)(chd) and O3", "what_changes": "the film or its face", "about": "These values are gathered from the members' own records, and the series may have further members that aren't given here. A pair of members is compared in the methods that have both. The methods disagree on it if two put it in opposite orders, each by more than any stated margin, and it's otherwise too close to tell if one is within that margin. Signs are counted likewise. A percentage is null where the mean size is within the margin. Agreement between methods doesn't show that they're right.", "quantities": [{"quantity": "the lowest temperature at which the film grows, limited or not, in K", "methods_and_checks": ["Our own mean-field simulations of thermal ALD on one face of the film, every 25 °C from 50 to 650 °C, with rate constants from plane-wave DFT: rev-vdW-DF2's structures and vibrations, and each functional's single points. Doses are 10 Pa of the precursor for 2 s and 100 Pa of each co-reactant for 10 s. optB88-vdW is close kin to rev-vdW-DF2, and RPBE has no dispersion, which can give a molecule a false barrier to landing. The model has only the film's own surface and buries free carbon only where a quantity says so, so it can miss the decomposition that ends a real window. It assumes that by-products never return, so that an uphill cycle can run, that a dose of Si or B limits itself, and that just one layer of a compound film can react in a cycle, and mixes freely. It also assumes that H and a co-reactant's own species don't crowd the precursor's, though in DFT's layers they do. Many windows rest on that, so a note gives rev-vdW-DF2's value with shared crowding where it differs. Each cycle has its own list of steps, whose choice can change a carbon-bearing precursor's growth hundreds of times, and decide whether there is any. A full layer can jam, since a step's products need their whole size in it, which can give a false lack of growth. Growth can be very sensitive to those sizes: making one residue 7% smaller cut one cycle's a hundredfold, and giving fragments that differ only in H their own sizes, in place of one, moved some onsets by over 200 K, in several functionals alike. Growth counts as the film's where it's near its composition, the precursor doesn't go on depositing with its residues, and no one foreign solid stays favoured, with over one atom a nm² of its foreign elements on the face, through all the doses (in unlimited growth, the precursor's) of the last cycle, or of most of the last ones where they swing. One usually is after some dose, so a real film may be impure. Growth doesn't count as self-limited where a longer dose of the precursor, or of a co-reactant with Al or Zn, was found to raise the deposit steeply, to several layers. All four functionals put every checked deposition from a halide, a carbonyl or RuO4 too far uphill, by about half of its enthalpy's mean size, so a lack of growth, or etching, may be false even where they agree. This model missed our pass mark against published processes (70% of each outcome right, and temperatures within 50 K, better than guessing their median and 75% in order). So did an earlier version, whose cases guided its changes. It ran at its own doses, on flat faces, and is fitted to no case, but wasn't built blind to any. Growth counted, self-limited or not, at any temperature that the paper tried, unless one foreign solid stayed favoured. The figures are rev-vdW-DF2's. Its new cases are too few for a pass. Of 6 processes that grew the metal, it grew it in 3, but all of those are just old cases with one more dose. In 6 that grew an oxide or a nitride, it grew no metal, but nothing else either. For 7 precursors, its temperatures of decomposition were a mean 219 K from the published ones (42% of the absolute temperature; +162 K with its sign), or 120 K (23%; +40 K) if their carbon can become graphite, against 85 K for guessing their median. Many of the published ones are only upper bounds, and one is disputed. On the old cases, which are no test of the changes, it grew the metal in 19 of the 24 that did (RPBE in 4, and rev-vdW-DF2 in 2 if every adsorbate crowds every other), and wrongly in 3 of the 11 that didn't. It was off by 78 K (16%; +58 K) in 18 lowest reported temperatures of growth, against 47 K for guessing, and by 267 K (50%; +255 K) in 8 of decomposition, or 126 K (24%; +37 K) with graphite, against 86 K. Temperatures outside 50 to 650 °C count as those ends, and without graphite 9 of the 15 precursors didn't decompose below 650 °C. Most of the processes that grew the metal burn the ligands of Ru, Rh or Ir, and none confirms the model's growth from a chloride, or of a silicide or an aluminide. The model also missed our pass mark on published processes for Co, Cu, Ni, Pt, W and four nitrides, with no silicide or aluminide among them. They were listed beforehand, but the model was then changed after runs on closely related cycles, and a few weren't calculated. In rev-vdW-DF2 it grew the metal in 13 of 15 that did (7 if every adsorbate crowds every other, and 4 in RPBE), though two of those were only a Cu precursor's own decomposition. The count stayed at 13 until more of nitrogen's steps were added, which made it 14, but that came after these results had been seen, so the gain is no test. It grew the metal in just 2 of 12 more that had been set aside as poorer tests. It grew a conducting nitride in 2 of 10 that did, and only from 450 °C. Of 28 that gave an oxide, another nitride or nothing, it wrongly grew the conductor in 11 (4 with that crowding), and nothing in 14. With O₂ or O₃ as the only co-reactant, all 12 processes of Co, Cu, Ni and W really gave oxides, but it gave the metal in 7. It was off by a mean 122 K (23% of the absolute temperature; +89 K with its sign) in 11 lowest reported temperatures of growth, most of all on the nitrides, against 79 K for guessing their median. In 11 temperatures of decomposition, many only bounds and none on Cu or Ni, it was off by 264 K (51%; +264 K), or 135 K (26%; +84 K) with graphite, against 66 K. Those figures count as 650 °C the 2 that didn't grow below that, and the 7 that didn't decompose (1 with graphite)."], "members": [{"member": "Ru(0001)", "note": "None up to 923 K in RPBE. With shared crowding, none. How much of it would form wasn't calculated. At 350 °C rev-vdW-DF2 favours solid C after Ru(cymene)(chd), by 0.65 eV an atom; and RuO2 after O3, by 0.77 eV an atom. The model keeps such atoms on top, for another dose to remove, so a real film may be less pure, or that solid. The precursor's carbon has no sink in the model's main runs, so any that stays shuts the face, and limits the growth by assumption. A lack of deposition by the precursor alone, or a window's upper end, is therefore no sign that it's stable. In the other limit, if its carbon can also become graphite with no barrier, which may be too easy, the precursor alone first goes on depositing at 250 °C in rev-vdW-DF2. Only bare C atoms and chains become graphite, so any other fragments can jam the face, and delay that by over 100 K. Up to 400 °C the film is etched as RuO4 in only some functionals (350 to 400 °C in RPBE), so that may be their error.", "rev-vdW-DF2": 573.0, "r²SCAN+rVV10": 623.0, "optB88-vdW": 623.0}, {"member": "Ru(10-11)", "note": "None up to 923 K in RPBE. With shared crowding, none. At 325 °C rev-vdW-DF2 favours solid C after Ru(cymene)(chd), by 0.46 eV an atom; and RuO2 after O3, by 0.69 eV an atom. The model keeps such atoms on top, for another dose to remove, so a real film may be less pure, or that solid. The precursor's carbon has no sink in the model's main runs, so any that stays shuts the face, and limits the growth by assumption. A lack of deposition by the precursor alone, or a window's upper end, is therefore no sign that it's stable. In the other limit, if its carbon can also become graphite with no barrier, which may be too easy, the precursor alone first goes on depositing at 300 °C in rev-vdW-DF2. Only bare C atoms and chains become graphite, so any other fragments can jam the face, and delay that by over 100 K. RuO3 leaves as fast as its vapour pressure in the model allows at 650 °C in r²SCAN+rVV10. That rate is an upper bound, and the pressure can be several powers of ten off, so any etching, onset or end of growth there is unsure. Up to 400 °C the film is etched as RuO4 in only some functionals (325 to 400 °C in RPBE), so that may be their error. Near or below the simulated amounts of O*, DFT's layers rebuild the face or react, so their saturation is unsure, and a real face may go on reacting.", "r²SCAN+rVV10": 573.0}, {"member": "Ru(10-15)", "note": "With shared crowding, none. The cycles already deposit from 598 K in rev-vdW-DF2 (solid RuO2), and only the favouring of that solid keeps this from counting. How much of it would form wasn't calculated. At 350 °C, in most or all of the last cycles, rev-vdW-DF2 favours solid C after Ru(cymene)(chd), by 0.05 eV an atom; and RuO2 after O3, by 0.64 eV an atom. The model keeps such atoms on top, for another dose to remove, so a real film may be less pure, or that solid. In the model all sites are alike, and each fragment and top has the best place that was found, so on this face every site can act as the step's edge, and the terraces have no paths of their own. As the precursor lands, a ligand already lets go of much of its hold on the metal, so its binding includes that, and its first barriers aren't those of the whole molecule. Whether a search finds such a form is partly chance, and can make similar precursors' binding differ by over 2 eV. The precursor's carbon has no sink in the model's main runs, so any that stays shuts the face, and limits the growth by assumption. A lack of deposition by the precursor alone, or a window's upper end, is therefore no sign that it's stable. In the other limit, if its carbon can also become graphite with no barrier, which may be too easy, the precursor alone first goes on depositing at 225 °C in rev-vdW-DF2. Only bare C atoms and chains become graphite, so any other fragments can jam the face, and delay that by over 100 K. RuO2 or RuO3 leaves as fast as its vapour pressure in the model allows at 550 to 650 °C in rev-vdW-DF2; 600 to 650 °C in r²SCAN+rVV10; 525 to 650 °C in optB88-vdW; 400 to 600 °C in RPBE. That rate is an upper bound, and the pressure can be several powers of ten off, so any etching, onset or end of growth there is unsure. Growth counts as self-limited at 550 °C in rev-vdW-DF2, though it's unlimited at a lower temperature. Only thresholds tell the two apart, so it may still rise in step with the dose. Up to 400 °C the film is etched as RuO4 in only some functionals (200 °C in RPBE), so that may be their error. Near or below the simulated amounts of O*, DFT's layers rebuild the face or react, so their saturation is unsure, and a real face may go on reacting.", "rev-vdW-DF2": 623.0, "r²SCAN+rVV10": 598.0, "optB88-vdW": 573.0, "RPBE": 498.0}]}, {"quantity": "the lowest temperature at which one dose of the precursor by itself leaves a C atom a nm² in broken ligands, in K", "methods_and_checks": ["Our own mean-field simulations of thermal ALD on one face of the film, every 25 °C from 50 to 650 °C, with rate constants from plane-wave DFT: rev-vdW-DF2's structures and vibrations, and each functional's single points. Doses are 10 Pa of the precursor for 2 s and 100 Pa of each co-reactant for 10 s. optB88-vdW is close kin to rev-vdW-DF2, and RPBE has no dispersion, which can give a molecule a false barrier to landing. The model has only the film's own surface and buries free carbon only where a quantity says so, so it can miss the decomposition that ends a real window. It assumes that by-products never return, so that an uphill cycle can run, that a dose of Si or B limits itself, and that just one layer of a compound film can react in a cycle, and mixes freely. It also assumes that H and a co-reactant's own species don't crowd the precursor's, though in DFT's layers they do. Many windows rest on that, so a note gives rev-vdW-DF2's value with shared crowding where it differs. Each cycle has its own list of steps, whose choice can change a carbon-bearing precursor's growth hundreds of times, and decide whether there is any. A full layer can jam, since a step's products need their whole size in it, which can give a false lack of growth. Growth can be very sensitive to those sizes: making one residue 7% smaller cut one cycle's a hundredfold, and giving fragments that differ only in H their own sizes, in place of one, moved some onsets by over 200 K, in several functionals alike. Growth counts as the film's where it's near its composition, the precursor doesn't go on depositing with its residues, and no one foreign solid stays favoured, with over one atom a nm² of its foreign elements on the face, through all the doses (in unlimited growth, the precursor's) of the last cycle, or of most of the last ones where they swing. One usually is after some dose, so a real film may be impure. Growth doesn't count as self-limited where a longer dose of the precursor, or of a co-reactant with Al or Zn, was found to raise the deposit steeply, to several layers. All four functionals put every checked deposition from a halide, a carbonyl or RuO4 too far uphill, by about half of its enthalpy's mean size, so a lack of growth, or etching, may be false even where they agree. This model missed our pass mark against published processes (70% of each outcome right, and temperatures within 50 K, better than guessing their median and 75% in order). So did an earlier version, whose cases guided its changes. It ran at its own doses, on flat faces, and is fitted to no case, but wasn't built blind to any. Growth counted, self-limited or not, at any temperature that the paper tried, unless one foreign solid stayed favoured. The figures are rev-vdW-DF2's. Its new cases are too few for a pass. Of 6 processes that grew the metal, it grew it in 3, but all of those are just old cases with one more dose. In 6 that grew an oxide or a nitride, it grew no metal, but nothing else either. For 7 precursors, its temperatures of decomposition were a mean 219 K from the published ones (42% of the absolute temperature; +162 K with its sign), or 120 K (23%; +40 K) if their carbon can become graphite, against 85 K for guessing their median. Many of the published ones are only upper bounds, and one is disputed. On the old cases, which are no test of the changes, it grew the metal in 19 of the 24 that did (RPBE in 4, and rev-vdW-DF2 in 2 if every adsorbate crowds every other), and wrongly in 3 of the 11 that didn't. It was off by 78 K (16%; +58 K) in 18 lowest reported temperatures of growth, against 47 K for guessing, and by 267 K (50%; +255 K) in 8 of decomposition, or 126 K (24%; +37 K) with graphite, against 86 K. Temperatures outside 50 to 650 °C count as those ends, and without graphite 9 of the 15 precursors didn't decompose below 650 °C. Most of the processes that grew the metal burn the ligands of Ru, Rh or Ir, and none confirms the model's growth from a chloride, or of a silicide or an aluminide. The model also missed our pass mark on published processes for Co, Cu, Ni, Pt, W and four nitrides, with no silicide or aluminide among them. They were listed beforehand, but the model was then changed after runs on closely related cycles, and a few weren't calculated. In rev-vdW-DF2 it grew the metal in 13 of 15 that did (7 if every adsorbate crowds every other, and 4 in RPBE), though two of those were only a Cu precursor's own decomposition. The count stayed at 13 until more of nitrogen's steps were added, which made it 14, but that came after these results had been seen, so the gain is no test. It grew the metal in just 2 of 12 more that had been set aside as poorer tests. It grew a conducting nitride in 2 of 10 that did, and only from 450 °C. Of 28 that gave an oxide, another nitride or nothing, it wrongly grew the conductor in 11 (4 with that crowding), and nothing in 14. With O₂ or O₃ as the only co-reactant, all 12 processes of Co, Cu, Ni and W really gave oxides, but it gave the metal in 7. It was off by a mean 122 K (23% of the absolute temperature; +89 K with its sign) in 11 lowest reported temperatures of growth, most of all on the nitrides, against 79 K for guessing their median. In 11 temperatures of decomposition, many only bounds and none on Cu or Ni, it was off by 264 K (51%; +264 K), or 135 K (26%; +84 K) with graphite, against 66 K. Those figures count as 650 °C the 2 that didn't grow below that, and the 7 that didn't decompose (1 with graphite)."], "members": [{"member": "Ru(0001)", "note": "None up to 923 K in RPBE. Perhaps lower in rev-vdW-DF2, r²SCAN+rVV10 and optB88-vdW. The precursor's carbon has no sink in the model's main runs, so any that stays shuts the face, and limits the growth by assumption. A lack of deposition by the precursor alone, or a window's upper end, is therefore no sign that it's stable. In the other limit, if its carbon can also become graphite with no barrier, which may be too easy, the precursor alone first goes on depositing at 250 °C in rev-vdW-DF2. Only bare C atoms and chains become graphite, so any other fragments can jam the face, and delay that by over 100 K.", "rev-vdW-DF2": 323.0, "r²SCAN+rVV10": 323.0, "optB88-vdW": 323.0}, {"member": "Ru(10-11)", "note": "None up to 923 K in RPBE. Perhaps lower in rev-vdW-DF2, r²SCAN+rVV10 and optB88-vdW. The precursor's carbon has no sink in the model's main runs, so any that stays shuts the face, and limits the growth by assumption. A lack of deposition by the precursor alone, or a window's upper end, is therefore no sign that it's stable. In the other limit, if its carbon can also become graphite with no barrier, which may be too easy, the precursor alone first goes on depositing at 300 °C in rev-vdW-DF2. Only bare C atoms and chains become graphite, so any other fragments can jam the face, and delay that by over 100 K.", "rev-vdW-DF2": 323.0, "r²SCAN+rVV10": 323.0, "optB88-vdW": 323.0}, {"member": "Ru(10-15)", "note": "Perhaps lower in rev-vdW-DF2, r²SCAN+rVV10, optB88-vdW and RPBE. In the model all sites are alike, and each fragment and top has the best place that was found, so on this face every site can act as the step's edge, and the terraces have no paths of their own. As the precursor lands, a ligand already lets go of much of its hold on the metal, so its binding includes that, and its first barriers aren't those of the whole molecule. Whether a search finds such a form is partly chance, and can make similar precursors' binding differ by over 2 eV. The precursor's carbon has no sink in the model's main runs, so any that stays shuts the face, and limits the growth by assumption. A lack of deposition by the precursor alone, or a window's upper end, is therefore no sign that it's stable. In the other limit, if its carbon can also become graphite with no barrier, which may be too easy, the precursor alone first goes on depositing at 225 °C in rev-vdW-DF2. Only bare C atoms and chains become graphite, so any other fragments can jam the face, and delay that by over 100 K.", "rev-vdW-DF2": 323.0, "r²SCAN+rVV10": 323.0, "optB88-vdW": 323.0, "RPBE": 323.0}], "agreement": {"margin": 25.0, "all methods but RPBE": {"on_each_member's_sign": {"agree": 3, "disagree": 0}, "on_each_pair's_order": {"agree": 0, "disagree": 0, "too_close_to_tell": 3}}, "all methods": {"on_each_member's_sign": {"agree": 3, "disagree": 0}, "on_each_pair's_order": {"agree": 0, "disagree": 0, "too_close_to_tell": 3}}, "r²SCAN+rVV10 against rev-vdW-DF2": {"on_each_member's_sign": {"agree": 3, "disagree": 0}, "on_each_pair's_order": {"agree": 0, "disagree": 0, "too_close_to_tell": 3}, "mean_difference": 0.0, "mean_absolute_difference_as_percent_of_the_mean_size": 0.0, "mean_absolute_difference_in_changes_between_members_as_percent_of_their_mean_size": null}, "optB88-vdW against rev-vdW-DF2": {"on_each_member's_sign": {"agree": 3, "disagree": 0}, "on_each_pair's_order": {"agree": 0, "disagree": 0, "too_close_to_tell": 3}, "mean_difference": 0.0, "mean_absolute_difference_as_percent_of_the_mean_size": 0.0, "mean_absolute_difference_in_changes_between_members_as_percent_of_their_mean_size": null}}}, {"quantity": "the lowest temperature at which the precursor by itself goes on depositing if its carbon can also become graphite with no barrier, in K", "methods_and_checks": ["Our own mean-field simulations of thermal ALD on one face of the film, every 25 °C from 50 to 650 °C, with rate constants from plane-wave DFT: rev-vdW-DF2's structures and vibrations, and each functional's single points. Doses are 10 Pa of the precursor for 2 s and 100 Pa of each co-reactant for 10 s. optB88-vdW is close kin to rev-vdW-DF2, and RPBE has no dispersion, which can give a molecule a false barrier to landing. The model has only the film's own surface and buries free carbon only where a quantity says so, so it can miss the decomposition that ends a real window. It assumes that by-products never return, so that an uphill cycle can run, that a dose of Si or B limits itself, and that just one layer of a compound film can react in a cycle, and mixes freely. It also assumes that H and a co-reactant's own species don't crowd the precursor's, though in DFT's layers they do. Many windows rest on that, so a note gives rev-vdW-DF2's value with shared crowding where it differs. Each cycle has its own list of steps, whose choice can change a carbon-bearing precursor's growth hundreds of times, and decide whether there is any. A full layer can jam, since a step's products need their whole size in it, which can give a false lack of growth. Growth can be very sensitive to those sizes: making one residue 7% smaller cut one cycle's a hundredfold, and giving fragments that differ only in H their own sizes, in place of one, moved some onsets by over 200 K, in several functionals alike. Growth counts as the film's where it's near its composition, the precursor doesn't go on depositing with its residues, and no one foreign solid stays favoured, with over one atom a nm² of its foreign elements on the face, through all the doses (in unlimited growth, the precursor's) of the last cycle, or of most of the last ones where they swing. One usually is after some dose, so a real film may be impure. Growth doesn't count as self-limited where a longer dose of the precursor, or of a co-reactant with Al or Zn, was found to raise the deposit steeply, to several layers. All four functionals put every checked deposition from a halide, a carbonyl or RuO4 too far uphill, by about half of its enthalpy's mean size, so a lack of growth, or etching, may be false even where they agree. This model missed our pass mark against published processes (70% of each outcome right, and temperatures within 50 K, better than guessing their median and 75% in order). So did an earlier version, whose cases guided its changes. It ran at its own doses, on flat faces, and is fitted to no case, but wasn't built blind to any. Growth counted, self-limited or not, at any temperature that the paper tried, unless one foreign solid stayed favoured. The figures are rev-vdW-DF2's. Its new cases are too few for a pass. Of 6 processes that grew the metal, it grew it in 3, but all of those are just old cases with one more dose. In 6 that grew an oxide or a nitride, it grew no metal, but nothing else either. For 7 precursors, its temperatures of decomposition were a mean 219 K from the published ones (42% of the absolute temperature; +162 K with its sign), or 120 K (23%; +40 K) if their carbon can become graphite, against 85 K for guessing their median. Many of the published ones are only upper bounds, and one is disputed. On the old cases, which are no test of the changes, it grew the metal in 19 of the 24 that did (RPBE in 4, and rev-vdW-DF2 in 2 if every adsorbate crowds every other), and wrongly in 3 of the 11 that didn't. It was off by 78 K (16%; +58 K) in 18 lowest reported temperatures of growth, against 47 K for guessing, and by 267 K (50%; +255 K) in 8 of decomposition, or 126 K (24%; +37 K) with graphite, against 86 K. Temperatures outside 50 to 650 °C count as those ends, and without graphite 9 of the 15 precursors didn't decompose below 650 °C. Most of the processes that grew the metal burn the ligands of Ru, Rh or Ir, and none confirms the model's growth from a chloride, or of a silicide or an aluminide. The model also missed our pass mark on published processes for Co, Cu, Ni, Pt, W and four nitrides, with no silicide or aluminide among them. They were listed beforehand, but the model was then changed after runs on closely related cycles, and a few weren't calculated. In rev-vdW-DF2 it grew the metal in 13 of 15 that did (7 if every adsorbate crowds every other, and 4 in RPBE), though two of those were only a Cu precursor's own decomposition. The count stayed at 13 until more of nitrogen's steps were added, which made it 14, but that came after these results had been seen, so the gain is no test. It grew the metal in just 2 of 12 more that had been set aside as poorer tests. It grew a conducting nitride in 2 of 10 that did, and only from 450 °C. Of 28 that gave an oxide, another nitride or nothing, it wrongly grew the conductor in 11 (4 with that crowding), and nothing in 14. With O₂ or O₃ as the only co-reactant, all 12 processes of Co, Cu, Ni and W really gave oxides, but it gave the metal in 7. It was off by a mean 122 K (23% of the absolute temperature; +89 K with its sign) in 11 lowest reported temperatures of growth, most of all on the nitrides, against 79 K for guessing their median. In 11 temperatures of decomposition, many only bounds and none on Cu or Ni, it was off by 264 K (51%; +264 K), or 135 K (26%; +84 K) with graphite, against 66 K. Those figures count as 650 °C the 2 that didn't grow below that, and the 7 that didn't decompose (1 with graphite)."], "members": [{"member": "Ru(0001)", "note": "No temperature can be given in RPBE. The precursor's carbon has no sink in the model's main runs, so any that stays shuts the face, and limits the growth by assumption. A lack of deposition by the precursor alone, or a window's upper end, is therefore no sign that it's stable. In the other limit, if its carbon can also become graphite with no barrier, which may be too easy, the precursor alone first goes on depositing at 250 °C in rev-vdW-DF2. Only bare C atoms and chains become graphite, so any other fragments can jam the face, and delay that by over 100 K.", "r²SCAN+rVV10": 573.0, "optB88-vdW": 498.0}, {"member": "Ru(10-11)", "note": "No temperature can be given in RPBE. The precursor's carbon has no sink in the model's main runs, so any that stays shuts the face, and limits the growth by assumption. A lack of deposition by the precursor alone, or a window's upper end, is therefore no sign that it's stable. In the other limit, if its carbon can also become graphite with no barrier, which may be too easy, the precursor alone first goes on depositing at 300 °C in rev-vdW-DF2. Only bare C atoms and chains become graphite, so any other fragments can jam the face, and delay that by over 100 K.", "rev-vdW-DF2": 573.0, "r²SCAN+rVV10": 623.0, "optB88-vdW": 573.0}, {"member": "Ru(10-15)", "note": "With shared crowding, 423 K. In the model all sites are alike, and each fragment and top has the best place that was found, so on this face every site can act as the step's edge, and the terraces have no paths of their own. As the precursor lands, a ligand already lets go of much of its hold on the metal, so its binding includes that, and its first barriers aren't those of the whole molecule. Whether a search finds such a form is partly chance, and can make similar precursors' binding differ by over 2 eV. The precursor's carbon has no sink in the model's main runs, so any that stays shuts the face, and limits the growth by assumption. A lack of deposition by the precursor alone, or a window's upper end, is therefore no sign that it's stable. In the other limit, if its carbon can also become graphite with no barrier, which may be too easy, the precursor alone first goes on depositing at 225 °C in rev-vdW-DF2. Only bare C atoms and chains become graphite, so any other fragments can jam the face, and delay that by over 100 K.", "rev-vdW-DF2": 498.0, "r²SCAN+rVV10": 548.0, "optB88-vdW": 448.0, "RPBE": 398.0}]}, {"quantity": "the width of the film's window of self-limited growth up to 400 °C, in K (25 for each temperature in it)", "methods_and_checks": ["Our own mean-field simulations of thermal ALD on one face of the film, every 25 °C from 50 to 650 °C, with rate constants from plane-wave DFT: rev-vdW-DF2's structures and vibrations, and each functional's single points. Doses are 10 Pa of the precursor for 2 s and 100 Pa of each co-reactant for 10 s. optB88-vdW is close kin to rev-vdW-DF2, and RPBE has no dispersion, which can give a molecule a false barrier to landing. The model has only the film's own surface and buries free carbon only where a quantity says so, so it can miss the decomposition that ends a real window. It assumes that by-products never return, so that an uphill cycle can run, that a dose of Si or B limits itself, and that just one layer of a compound film can react in a cycle, and mixes freely. It also assumes that H and a co-reactant's own species don't crowd the precursor's, though in DFT's layers they do. Many windows rest on that, so a note gives rev-vdW-DF2's value with shared crowding where it differs. Each cycle has its own list of steps, whose choice can change a carbon-bearing precursor's growth hundreds of times, and decide whether there is any. A full layer can jam, since a step's products need their whole size in it, which can give a false lack of growth. Growth can be very sensitive to those sizes: making one residue 7% smaller cut one cycle's a hundredfold, and giving fragments that differ only in H their own sizes, in place of one, moved some onsets by over 200 K, in several functionals alike. Growth counts as the film's where it's near its composition, the precursor doesn't go on depositing with its residues, and no one foreign solid stays favoured, with over one atom a nm² of its foreign elements on the face, through all the doses (in unlimited growth, the precursor's) of the last cycle, or of most of the last ones where they swing. One usually is after some dose, so a real film may be impure. Growth doesn't count as self-limited where a longer dose of the precursor, or of a co-reactant with Al or Zn, was found to raise the deposit steeply, to several layers. All four functionals put every checked deposition from a halide, a carbonyl or RuO4 too far uphill, by about half of its enthalpy's mean size, so a lack of growth, or etching, may be false even where they agree. This model missed our pass mark against published processes (70% of each outcome right, and temperatures within 50 K, better than guessing their median and 75% in order). So did an earlier version, whose cases guided its changes. It ran at its own doses, on flat faces, and is fitted to no case, but wasn't built blind to any. Growth counted, self-limited or not, at any temperature that the paper tried, unless one foreign solid stayed favoured. The figures are rev-vdW-DF2's. Its new cases are too few for a pass. Of 6 processes that grew the metal, it grew it in 3, but all of those are just old cases with one more dose. In 6 that grew an oxide or a nitride, it grew no metal, but nothing else either. For 7 precursors, its temperatures of decomposition were a mean 219 K from the published ones (42% of the absolute temperature; +162 K with its sign), or 120 K (23%; +40 K) if their carbon can become graphite, against 85 K for guessing their median. Many of the published ones are only upper bounds, and one is disputed. On the old cases, which are no test of the changes, it grew the metal in 19 of the 24 that did (RPBE in 4, and rev-vdW-DF2 in 2 if every adsorbate crowds every other), and wrongly in 3 of the 11 that didn't. It was off by 78 K (16%; +58 K) in 18 lowest reported temperatures of growth, against 47 K for guessing, and by 267 K (50%; +255 K) in 8 of decomposition, or 126 K (24%; +37 K) with graphite, against 86 K. Temperatures outside 50 to 650 °C count as those ends, and without graphite 9 of the 15 precursors didn't decompose below 650 °C. Most of the processes that grew the metal burn the ligands of Ru, Rh or Ir, and none confirms the model's growth from a chloride, or of a silicide or an aluminide. The model also missed our pass mark on published processes for Co, Cu, Ni, Pt, W and four nitrides, with no silicide or aluminide among them. They were listed beforehand, but the model was then changed after runs on closely related cycles, and a few weren't calculated. In rev-vdW-DF2 it grew the metal in 13 of 15 that did (7 if every adsorbate crowds every other, and 4 in RPBE), though two of those were only a Cu precursor's own decomposition. The count stayed at 13 until more of nitrogen's steps were added, which made it 14, but that came after these results had been seen, so the gain is no test. It grew the metal in just 2 of 12 more that had been set aside as poorer tests. It grew a conducting nitride in 2 of 10 that did, and only from 450 °C. Of 28 that gave an oxide, another nitride or nothing, it wrongly grew the conductor in 11 (4 with that crowding), and nothing in 14. With O₂ or O₃ as the only co-reactant, all 12 processes of Co, Cu, Ni and W really gave oxides, but it gave the metal in 7. It was off by a mean 122 K (23% of the absolute temperature; +89 K with its sign) in 11 lowest reported temperatures of growth, most of all on the nitrides, against 79 K for guessing their median. In 11 temperatures of decomposition, many only bounds and none on Cu or Ni, it was off by 264 K (51%; +264 K), or 135 K (26%; +84 K) with graphite, against 66 K. Those figures count as 650 °C the 2 that didn't grow below that, and the 7 that didn't decompose (1 with graphite)."], "members": [{"member": "Ru(0001)", "note": "With shared crowding, 0 K. The precursor's own deposition leaves 0 K of rev-vdW-DF2's window if its carbon can also become graphite with no barrier. At 350 °C rev-vdW-DF2 favours solid C after Ru(cymene)(chd), by 0.65 eV an atom; and RuO2 after O3, by 0.77 eV an atom. The model keeps such atoms on top, for another dose to remove, so a real film may be less pure, or that solid. The precursor's carbon has no sink in the model's main runs, so any that stays shuts the face, and limits the growth by assumption. A lack of deposition by the precursor alone, or a window's upper end, is therefore no sign that it's stable. In the other limit, if its carbon can also become graphite with no barrier, which may be too easy, the precursor alone first goes on depositing at 250 °C in rev-vdW-DF2. Only bare C atoms and chains become graphite, so any other fragments can jam the face, and delay that by over 100 K. Up to 400 °C the film is etched as RuO4 in only some functionals (350 to 400 °C in RPBE), so that may be their error.", "rev-vdW-DF2": 125.0, "r²SCAN+rVV10": 75.0, "optB88-vdW": 75.0, "RPBE": 0.0}, {"member": "Ru(10-11)", "note": "With shared crowding, 0 K. The precursor's own deposition leaves 50 K of rev-vdW-DF2's window if its carbon can also become graphite with no barrier. At 325 °C rev-vdW-DF2 favours solid C after Ru(cymene)(chd), by 0.46 eV an atom; and RuO2 after O3, by 0.69 eV an atom. The model keeps such atoms on top, for another dose to remove, so a real film may be less pure, or that solid. The precursor's carbon has no sink in the model's main runs, so any that stays shuts the face, and limits the growth by assumption. A lack of deposition by the precursor alone, or a window's upper end, is therefore no sign that it's stable. In the other limit, if its carbon can also become graphite with no barrier, which may be too easy, the precursor alone first goes on depositing at 300 °C in rev-vdW-DF2. Only bare C atoms and chains become graphite, so any other fragments can jam the face, and delay that by over 100 K. RuO3 leaves as fast as its vapour pressure in the model allows at 650 °C in r²SCAN+rVV10. That rate is an upper bound, and the pressure can be several powers of ten off, so any etching, onset or end of growth there is unsure. Up to 400 °C the film is etched as RuO4 in only some functionals (325 to 400 °C in RPBE), so that may be their error. Near or below the simulated amounts of O*, DFT's layers rebuild the face or react, so their saturation is unsure, and a real face may go on reacting.", "rev-vdW-DF2": 175.0, "r²SCAN+rVV10": 125.0, "optB88-vdW": 175.0, "RPBE": 0.0}, {"member": "Ru(10-15)", "note": "In the model all sites are alike, and each fragment and top has the best place that was found, so on this face every site can act as the step's edge, and the terraces have no paths of their own. As the precursor lands, a ligand already lets go of much of its hold on the metal, so its binding includes that, and its first barriers aren't those of the whole molecule. Whether a search finds such a form is partly chance, and can make similar precursors' binding differ by over 2 eV. The precursor's carbon has no sink in the model's main runs, so any that stays shuts the face, and limits the growth by assumption. A lack of deposition by the precursor alone, or a window's upper end, is therefore no sign that it's stable. In the other limit, if its carbon can also become graphite with no barrier, which may be too easy, the precursor alone first goes on depositing at 225 °C in rev-vdW-DF2. Only bare C atoms and chains become graphite, so any other fragments can jam the face, and delay that by over 100 K. RuO2 or RuO3 leaves as fast as its vapour pressure in the model allows at 550 to 650 °C in rev-vdW-DF2; 600 to 650 °C in r²SCAN+rVV10; 525 to 650 °C in optB88-vdW; 400 to 600 °C in RPBE. That rate is an upper bound, and the pressure can be several powers of ten off, so any etching, onset or end of growth there is unsure. Growth counts as self-limited at 550 °C in rev-vdW-DF2, though it's unlimited at a lower temperature. Only thresholds tell the two apart, so it may still rise in step with the dose. Up to 400 °C the film is etched as RuO4 in only some functionals (200 °C in RPBE), so that may be their error. Near or below the simulated amounts of O*, DFT's layers rebuild the face or react, so their saturation is unsure, and a real face may go on reacting.", "rev-vdW-DF2": 0.0, "r²SCAN+rVV10": 50.0, "optB88-vdW": 0.0, "RPBE": 0.0}], "agreement": {"margin": 25.0, "all methods but RPBE": {"on_each_member's_sign": {"agree": 2, "disagree": 0, "too_close_to_tell": 1}, "on_each_pair's_order": {"agree": 2, "disagree": 0, "too_close_to_tell": 1}}, "all methods": {"on_each_member's_sign": {"agree": 0, "disagree": 0, "too_close_to_tell": 3}, "on_each_pair's_order": {"agree": 0, "disagree": 0, "too_close_to_tell": 3}}, "r²SCAN+rVV10 against rev-vdW-DF2": {"on_each_member's_sign": {"agree": 2, "disagree": 0, "too_close_to_tell": 1}, "on_each_pair's_order": {"agree": 2, "disagree": 0, "too_close_to_tell": 1}, "mean_difference": -16.7, "mean_absolute_difference_as_percent_of_the_mean_size": 50.0, "mean_absolute_difference_in_changes_between_members_as_percent_of_their_mean_size": 57.1}, "optB88-vdW against rev-vdW-DF2": {"on_each_member's_sign": {"agree": 2, "disagree": 0, "too_close_to_tell": 1}, "on_each_pair's_order": {"agree": 3, "disagree": 0}, "mean_difference": -16.7, "mean_absolute_difference_as_percent_of_the_mean_size": 16.7, "mean_absolute_difference_in_changes_between_members_as_percent_of_their_mean_size": 28.6}, "RPBE against rev-vdW-DF2": {"on_each_member's_sign": {"agree": 0, "disagree": 0, "too_close_to_tell": 3}, "on_each_pair's_order": {"agree": 0, "disagree": 0, "too_close_to_tell": 3}, "mean_difference": -100.0, "mean_absolute_difference_as_percent_of_the_mean_size": 100.0, "mean_absolute_difference_in_changes_between_members_as_percent_of_their_mean_size": 100.0}}}]}